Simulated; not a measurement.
{"series": "Pairs of Cl on a site of O with a defect on a site of O in α-Al2O3, at the charge +2", "what_changes": "the partner", "about": "These values are gathered from the members' own records, and the series may have further members that aren't given here. A pair of members is compared in the methods that have both. The methods disagree on it if two put it in opposite orders, each by more than any stated margin, and it's otherwise too close to tell if one is within that margin. Signs are counted likewise. A percentage is null where the mean size is within the margin. Agreement between methods doesn't show that they're right.", "quantities": [{"quantity": "the relaxation volume with the Fermi level tied to the conduction band's edge, in Å³", "methods_and_checks": ["Plane-wave PAW DFT, from supercells' stresses, with each method on its own lattice. Against measurements, and as a share of their mean size, HSE06 missed the volumes of 12 dopants in Si, Ge, GaAs and diamond by 20% on average, the pressure shifts of 16 levels in Si, Ge, GaAs and InP by 19%, and the traceless dipoles of 6 defects in Si and diamond by 26%, with every clear sign right. Most of those levels' shifts are largely the band's own. No other host was checked, and so no oxide or nitride."], "members": [{"member": "Cl on a site of O", "HSE06": 41.5, "DD-r²SCAN": 40.8, "r²SCAN": 41.4}, {"member": "F on a site of O", "note": "In the search this pair lay above its separated parts at every Fermi level, so it isn't bound, and would last only while they can't move.", "HSE06": 32.0, "DD-r²SCAN": 31.2, "r²SCAN": 31.6}, {"member": "N on a site of O", "HSE06": 30.9, "DD-r²SCAN": 30.3, "r²SCAN": 30.7}, {"member": "a vacancy of O", "note": "In the search this pair lay above its separated parts at every Fermi level, so it isn't bound, and would last only while they can't move.", "HSE06": 29.9, "DD-r²SCAN": 29.2, "r²SCAN": 29.6}], "agreement": {"margin": 0.7, "all methods": {"on_each_member's_sign": {"agree": 4, "disagree": 0}, "on_each_pair's_order": {"agree": 6, "disagree": 0}}, "DD-r²SCAN against HSE06": {"on_each_member's_sign": {"agree": 4, "disagree": 0}, "on_each_pair's_order": {"agree": 6, "disagree": 0}, "mean_difference": -0.7, "mean_absolute_difference_as_percent_of_the_mean_size": 2.1, "mean_absolute_difference_in_changes_between_members_as_percent_of_their_mean_size": 1.7}, "r²SCAN against HSE06": {"on_each_member's_sign": {"agree": 4, "disagree": 0}, "on_each_pair's_order": {"agree": 6, "disagree": 0}, "mean_difference": -0.25, "mean_absolute_difference_as_percent_of_the_mean_size": 0.7, "mean_absolute_difference_in_changes_between_members_as_percent_of_their_mean_size": 2.8}}}]}